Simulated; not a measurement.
{"formula": "BaGa4O7", "space_group": "P6_3/m", "property": "Bader charges", "method": {"name": "r²SCAN, with Bader's analysis of the density", "program": "our DFT code", "known_error": "In our tests on over 100 crystals, our DFT code's and VASP's mean charges of an element differed by 0.01 e in the median, and by about 0.3 e at most, in perchlorates, where our DFT code's match a calculation with all the electrons."}, "notes": ["Sites are numbered by element in the order of the structure's list, and are given only where an element's atoms differ by 0.05 e or more.", "A Bader charge is not an oxidation state: in a salt it's usually smaller, and in an alloy it also counts how the atoms share the space.", "Our own script averages the atoms' charges, and gives any maximum of the density on a bond between two like atoms of a non-metal or metalloid to those atoms.", "The remaining notes are on the crystal's structure and ground state.", "The gap in r²SCAN is typically 20 to 30% too narrow, by our tests."], "caution": "The crystal's structure or ground state is in some doubt; see the notes after the results.", "values": {"mean_charges_e": {"Ba": 1.63, "Ga": 1.96, "O": -1.35}, "charges_of_unlike_sites_e": {"Ga1": 1.91, "Ga2": 2.01, "O1": -1.41, "O2": -1.34}, "mean_basin_volumes_Å3": {"Ba": 24.8, "Ga": 7.7, "O": 13.7}}, "structure": {"cell": {"a": 5.08, "c": 13.708}, "sites": [["Ba", "2c", "1/3", "2/3", 0.25], ["Ga", "4e", 0, 0, 0.115], ["Ga", "4f", "1/3", "2/3", 0.5067], ["O", "2a", 0, 0, 0.25], ["O", "12i", 0.0076, 0.3557, 0.081]], "relaxed_in": "r²SCAN", "starting_structure": "a guess, made by putting other elements into another crystal's structure, and relaxing or resizing it with learned potentials"}, "ground_state": {"method": "r²SCAN", "program": "our DFT code", "energy_above_hull_meV_per_atom": 0, "magnetic_order": "none"}, "notes_on_the_results": {"notes": ["The remaining notes are on the crystal's structure and ground state.", "Learned potentials relaxed some other structures of this formula and put them higher, and DFT didn't calculate them, so one may still be lower."]}, "run_times": {"this_property": ["Our DFT code, r²SCAN single point with Bader charges (24 atoms, 192 k-points): 9 s on 16 vCPUs (Intel Xeon)."]}}